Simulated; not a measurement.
{"formula": "Sr2PtScO6", "space_group": "C2/m", "property": "orbital make-up of the electronic states", "method": {"name": "r²SCAN, with Löwdin's projections of the states", "program": "our DFT code", "known_error": "In our tests on 61 crystals, our DFT code and VASP agreed within 0.05 eV on a centre and 1 point on a share nine times in ten, but another choice of orbitals often changes a share by 10 to 60% of itself, and typically moves a centre by 0.1 eV, or by 0.3 for an early metal's d and 0.7 for a metal's p."}, "notes": ["Our DFT code projects the states on free atoms' orbitals, made orthogonal by Löwdin's method, and our own script averages over energy, so counts and shares are approximate.", "A shell's centre is the mean energy of the middle 80% of its filled states, over all its element's atoms, and its marks are the means around their 10% and 90% points. Its count includes its share of the bonds, so a formally empty shell has one too.", "What a shell has below the lowest energy that is counted, as in the 2s bands of N, O and F, is left out, so its count can be short.", "Energies are from the Fermi level, and states are counted down to −12 eV. A shell may have gaps between its marks, so its centre is a mean and needn't be a level. Weight in a distant band can pull a mark far out, and the centre too.", "Densities of states are of both spins, and are converged to about 5%, except beside narrow peaks and in dips. Those at the Fermi level are averaged over about 0.1 eV, so beside a steep edge they take in its tail.", "The rest of the states lies in shells that aren't named, such as most elements' outer s, or in no orbital, as between the atoms. Most metals' empty p shells aren't projected on, so their neighbours' counts and shares take in part of that weight.", "The empty d shell of Sr is projected on for the shares, and not for the counts.", "The d shells of Sr and Sc are wide enough to take in part of the neighbours' states, so their weight in the filled states and at the Fermi level can be too high.", "These states are calculated without spin–orbit coupling, which would split Pt 5d.", "The remaining notes are on the crystal's structure and ground state.", "Without a U, r²SCAN can turn an insulating oxide or halide with moments into a metal.", "The magnetic orders were compared without spin–orbit coupling, which is strong on Pt, and can change which is lowest.", "r²SCAN can give a metal moments that are too large, or that the real one lacks, and can choose the wrong order."], "caution": "The crystal's structure or ground state is in some doubt; see the notes after the results.", "structure": {"cell": {"a": 9.77, "b": 5.634, "c": 5.691, "beta": 125.46}, "sites": [["Sr", "4i", 0.2508, 0, 0.7542], ["Pt", "2a", 0, 0, 0], ["Sc", "2d", 0, 0.5, 0.5], ["O", "4i", 0.2439, 0, 0.2995], ["O", "8j", 0.0294, 0.2448, 0.7857]], "relaxed_in": "r²SCAN", "starting_structure": "a guess, made by putting other elements into another crystal's structure, and relaxing or resizing it with learned potentials"}, "values": {"filled_shells": {"Pt 5d": {"electrons_per_atom": 7.3, "centre_eV": -4.66, "lower_mark_eV": -6.4, "upper_mark_eV": -0.4}, "Sc 3d": {"electrons_per_atom": 1.3, "centre_eV": -3.29, "lower_mark_eV": -6.1, "upper_mark_eV": -1.4}, "O 2p": {"electrons_per_atom": 5.0, "centre_eV": -2.76, "lower_mark_eV": -5.8, "upper_mark_eV": -0.8}}, "states_at_the_fermi_level_per_eV_per_atom": 0.38, "mean_states_per_eV_per_atom_in_ranges_from_the_fermi_level": {"−1.5 to 0 eV": 0.6, "−0.3 to 0 eV": 0.56, "0 to 0.3 eV": 0.31, "0 to 1.5 eV": 0.067}, "shares_at_the_fermi_level_percent": {"O 2p": 58, "Pt 5d": 36, "Sr 4d": 3, "Sc 3d": 1, "the rest": 2}, "states_at_the_fermi_level_per_eV_per_atom_of_its_element": {"Sr 4d": 0.061, "Pt 5d": 1.36, "Sc 3d": 0.022, "O 2p": 0.37}}, "ground_state": {"method": "r²SCAN", "program": "our DFT code", "energy_above_hull_meV_per_atom": 0, "magnetic_order": "ferromagnetic"}, "notes_on_the_results": {"notes": ["Within 1.5 eV of the Fermi level the density of states, per eV and atom and averaged over about 0.1 eV, is highest (0.94) at the lower end of that range. Within 1.5 eV of the Fermi level it is lowest (0.000) at the upper end of that range.", "The remaining notes are on the crystal's structure and ground state.", "Learned potentials relaxed some other structures of this formula and put them higher, and DFT didn't calculate them, so one may still be lower.", "Spin–orbit coupling takes the ground state's largest spin moment from 0.33 to 0.06 μB."]}, "run_times": {"this_property": ["Our DFT code, r²SCAN single point with density of states, 2 runs (10 atoms, 8×8×8 k-mesh, 14×14×14 k-mesh for the density of states, spin-polarised): 58 to 64 s each on 16 vCPUs (AMD EPYC).", "Of these, the runs added for the analysis of the shells (methods run: r²SCAN) used 15 vCPU-minutes.", "Of these, the runs added for the analysis of the Fermi level (methods run: r²SCAN) used 17 vCPU-minutes.", "A calculation may also rest on runs that weren't added for it."]}}